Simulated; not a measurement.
{"series": "On the (111) face of a bixbyite oxide, MoF₆ hands one F to a metal atom, while the rest of it bonds to an O atom", "what_changes": "the compound", "about": "These values are gathered from the members' own records, and the series may have further members that aren't given here. A pair of members is compared in the methods that have both. The methods disagree on it if two put it in opposite orders, each by more than any stated margin, and it's otherwise too close to tell if one is within that margin. Signs are counted likewise. A percentage is null where the mean size is within the margin. Agreement between methods doesn't show that they're right.", "quantities": [{"quantity": "the adsorption energy, in eV", "methods_and_checks": ["A model of a step in thermal atomic layer etching. Materials and reagents are varied systematically, so this pair needn't be a known or workable etch. A star marks what is bound to the surface. Each gas is the one written molecule, though some would condense or form dimers, as those of Al and Ga do strongly. Plane-wave PAW DFT on slabs in the DFT code, with no zero-point terms. A learned potential proposed the structures, r²SCAN+rVV10 converged them, and any other method is a single point on those. This sort of step hasn't been checked against measurements on surfaces. RPBE has no dispersion term, so can put a state that dispersion binds, as it does a large adsorbed molecule, far too high. The methods' agreement is therefore also counted without it. A search with twice the effort and another seed led DFT to a highest saddle or a product over 0.1 eV lower in 8 of 28 repeated cases (by up to 1.19 eV), and to another sort of outcome in 3. On bare oxides alone, it found a lower one in 4 of 7. Products in which the halogen has also taken the site of one of the surface's O weren't sought, so the series leave out the few that turned up. "], "members": [{"member": "In₂O₃", "note": "O* + MoF₆ → O–MoF₅* + F*. The gas is bound as an adduct, by its Mo to the surface's O. The ligand lands beside the reacting atom.", "r²SCAN+rVV10": -2.13, "HSE06-D3(BJ)": -2.09, "rev-vdW-DF2": -1.43, "RPBE": -0.31}, {"member": "Y₂O₃", "note": "O* + MoF₆ → O–MoF₅* + F*. The gas is bound as an adduct, by its Mo to the surface's O. The gap all but closes on the way. Its own record lists a doubt.", "r²SCAN+rVV10": -3.32, "HSE06-D3(BJ)": -3.3, "rev-vdW-DF2": -2.83, "RPBE": -1.8}], "agreement": {"margin": 0.03, "all methods but RPBE": {"on_each_member's_sign": {"agree": 2, "disagree": 0}, "on_each_pair's_order": {"agree": 1, "disagree": 0}}, "all methods": {"on_each_member's_sign": {"agree": 2, "disagree": 0}, "on_each_pair's_order": {"agree": 1, "disagree": 0}}, "HSE06-D3(BJ) against r²SCAN+rVV10": {"on_each_member's_sign": {"agree": 2, "disagree": 0}, "on_each_pair's_order": {"agree": 1, "disagree": 0}, "mean_difference": 0.03, "mean_absolute_difference_as_percent_of_the_mean_size": 1.1, "mean_absolute_difference_in_changes_between_members_as_percent_of_their_mean_size": 1.7}, "rev-vdW-DF2 against r²SCAN+rVV10": {"on_each_member's_sign": {"agree": 2, "disagree": 0}, "on_each_pair's_order": {"agree": 1, "disagree": 0}, "mean_difference": 0.595, "mean_absolute_difference_as_percent_of_the_mean_size": 21.8, "mean_absolute_difference_in_changes_between_members_as_percent_of_their_mean_size": 17.6}, "RPBE against r²SCAN+rVV10": {"on_each_member's_sign": {"agree": 2, "disagree": 0}, "on_each_pair's_order": {"agree": 1, "disagree": 0}, "mean_difference": 1.67, "mean_absolute_difference_as_percent_of_the_mean_size": 61.3, "mean_absolute_difference_in_changes_between_members_as_percent_of_their_mean_size": 25.2}}}]}